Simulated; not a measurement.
{"formula": "Cs3Tl(SeO3)2", "space_group": "P-3m1", "property": "band gap", "method": {"name": "HSE06, without phonons or spin–orbit coupling, but for the values that name the coupling", "program": "dft", "known_error": "In our tests on 56 compounds of Tl, Pb or Bi, HSE06 without spin–orbit coupling missed the measured gap by 0.5 eV on average, and was usually too wide."}, "notes": ["The change that spin–orbit coupling makes to the gap is from HSE06 made self-consistent with it.", "In our tests on 16 gaps under 4 eV, HSE06 with the coupling was 0.2 eV narrower than measured on average, and it can be 1 eV narrower in an ionic crystal."], "structure": {"cell": {"a": 6.481, "c": 7.887}, "sites": [["Cs", "1a", 0, 0, 0], ["Cs", "2d", "1/3", "2/3", 0.3473], ["Tl", "1b", 0, 0, 0.5], ["Se", "2d", "1/3", "2/3", 0.8097], ["O", "6i", 0.1958, 0.8042, 0.7195]], "relaxed_in": "r²SCAN", "starting_structure": "a guess, made by putting other elements into another crystal's structure, and relaxing or resizing it with learned potentials"}, "values": {"band_gap_eV": 4.02, "gap_type": "direct", "valence_top_at": "A", "conduction_bottom_at": "A", "least_direct_gap_eV": 4.02, "band_gap_with_spin_orbit_eV": 3.57, "least_direct_gap_with_spin_orbit_eV": 3.57}, "ground_state": {"method": "r²SCAN", "program": "dft", "energy_above_hull_meV_per_atom": 3, "band_gap_eV": 3.31, "band_gap_with_spin_orbit_eV": 2.85, "magnetic_order": "none"}, "run_times": {"this_property": ["HSE06 single point (12 atoms, 18 k-points): 9 s on 16 vCPUs (Intel Xeon).", "HSE06+SOC single point (12 atoms, 18 k-points): 48 s on 16 vCPUs (Intel Xeon).", "Together these used 15 vCPU-minutes."]}}